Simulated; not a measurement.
{"property": "energy of slip along a plane", "host": "C", "host_structure": "diamond-cubic", "slip": "slip by 1/2[1 -1 0] on (1 1 1), in the shuffle set", "series": ["The slip by 1/2[1 -1 0] on (1 1 1), in the shuffle set in diamond-cubic crystals", "Slip in diamond-cubic C"], "definition": "It's the generalised stacking-fault energy: the excess over the perfect crystal, for each unit of area, as the crystal above a plane slips on that below. Its highest value is the unstable fault energy, and isn't a dislocation's Peierls barrier. On the straight path the atoms and the cell relax only along the normal. Its second half mirrors its first. On the free path they also relax sideways, at right angles to the vector. No atom relaxes along the vector, and the plane keeps its smallest cell, so a lower route may exist.", "method": "r²SCAN, with plane waves and PAW, in a leaning periodic cell of 22 atoms with no vacuum, and one slip plane in its 23 Å. The learned potential PET-MAD mapped 99 shifts, up to 0.9 Å to either side of the straight path. Its lowest route gave the free path's starts. The plane waves faded out smoothly about a cutoff of 390 eV, with Gaussian smearing of 0.05 eV, and energies are taken to zero width. It was relaxed on 11×11×1 k-points, and its energy is on 18×18×1. The DFT code's search for lower electronic states ran on each final structure, and included magnetic ones. HSE06, PBEsol and LDA repeated the highest points as single points on r²SCAN's structures, at 390, 390 and 390 eV. The structures were scaled by 0.998 for PBEsol and 0.992 for LDA, which brings the pure host to that functional's own volume. HSE06 took the coarser mesh, and its energies add r²SCAN's change from that to the finer one. There is no spin–orbit coupling, and no vibration or temperature. Neighbours are listed out to 1.88 Å, or to 1.22 times the nearest one's distance if that is more.", "known_errors": "The energy of slip hasn't been checked against measurements. Cells half as long again moved six curves' tops by 0.3% on average. A search on a wider grid, with about four times the points, found no lower unbroken path for any of 20 curves drawn at random.", "geometry_r2SCAN": {"vector_in_the_printed_cells_ang": [1.259, -2.18, 0.0], "its_length_ang": 2.517, "gap_between_the_atomic_planes_ang": 1.541}, "straight_path": {"highest_energy_mJ_per_m2": {"r2SCAN": 9131, "HSE06": 10067, "PBEsol": 9700, "LDA": 10034}, "agreement": "The methods agree on the sign. They span 936, or 10% of their mean size.", "its_share_of_the_vector": 0.5, "steepest_slope_r2SCAN_GPa": 134.45, "curve_r2SCAN": {"share_of_the_vector": [0.1, 0.2, 0.3, 0.4, 0.5], "energy_mJ_per_m2": [803, 3126, 6407, 8853, 9131], "restoring_stress_GPa": [63.4, 118.07, 130.78, 33.11, 0.0], "expansion_along_the_normal_ang": [0.01, 0.05, 0.16, 0.55, 0.78], "gap_on_the_mesh_eV": [4.2, 3.11, 1.11, 0.55, 1.12], "largest_moment_muB": [0.0, 0.0, 0.0, 0.35, 0.49], "shortest_distance_across_the_plane_ang": ["C–C 1.57", "C–C 1.65", "C–C 1.87", "C–C 2.40", "C–C 2.75"]}, "at_the_highest_point_r2SCAN": {"on_the_coarser_mesh_mJ_per_m2": 9131, "nearest_inequivalent_atoms": [{"element": "C", "height_ang": -5.27, "neighbours_ang": "3 C at 1.541, 1 C at 1.548", "bader_charge_e": 0.0, "moment_muB": -0.01}, {"element": "C", "height_ang": -3.72, "neighbours_ang": "3 C at 1.537, 1 C at 1.548", "bader_charge_e": 0.0, "moment_muB": -0.02}, {"element": "C", "height_ang": -3.22, "neighbours_ang": "3 C at 1.537, 1 C at 1.612", "bader_charge_e": -0.02, "moment_muB": -0.09}, {"element": "C", "height_ang": -1.61, "neighbours_ang": "3 C at 1.505, 1 C at 1.612", "bader_charge_e": 0.05, "moment_muB": -0.07}, {"element": "C", "height_ang": -1.22, "neighbours_ang": "3 C at 1.505", "bader_charge_e": -0.04, "moment_muB": -0.49}], "cell_ang": [[2.517, 0.0, 0.0], [1.259, 2.18, 0.0], [0.629, 0.363, 23.389]], "atoms_ang": ["C 3.776 2.180 0.345", "C 1.259 0.727 0.859", "C 1.259 0.727 2.400", "C 2.517 1.453 2.914", "C 2.517 1.453 4.456", "C 3.776 2.180 4.969", "C 3.776 2.180 6.517", "C 1.259 0.727 7.018", "C 1.259 0.727 8.630", "C 2.517 1.453 9.021", "C 0.629 0.363 11.461", "C 1.888 1.090 11.852", "C 1.888 1.090 13.464", "C 3.146 1.817 13.965", "C 3.146 1.817 15.513", "C 0.629 0.363 16.025", "C 0.629 0.363 17.568", "C 1.888 1.090 18.081", "C 1.888 1.090 19.623", "C 3.146 1.817 20.137", "C 3.146 1.817 21.678", "C 0.629 0.363 22.192"]}}, "free_path": {"highest_energy_mJ_per_m2": {"r2SCAN": 8866, "HSE06": 9768, "PBEsol": 8932, "LDA": 9216}, "agreement": "The methods agree on the sign. They span 902, or 10% of their mean size.", "its_share_of_the_vector": 0.5, "curve_r2SCAN": {"share_of_the_vector": [0.1, 0.2, 0.3, 0.4, 0.5, 0.6, 0.7, 0.8, 0.9], "energy_mJ_per_m2": [802, 3108, 6347, 8628, 8866, 8628, 6347, 3108, 802], "restoring_stress_GPa": [63.2, 116.93, 128.46, 28.69, 0.0, -28.69, -128.46, -116.92, -63.19], "expansion_along_the_normal_ang": [0.01, 0.04, 0.16, 0.48, 0.62, 0.48, 0.16, 0.04, 0.01], "move_to_the_side_ang": [-0.01, -0.05, -0.11, -0.32, -0.52, -0.32, -0.11, -0.05, -0.01], "gap_on_the_mesh_eV": [4.19, 3.01, 0.94, 0.4, 0.77, 0.4, 0.94, 3.01, 4.19], "largest_moment_muB": [0.0, 0.0, 0.0, 0.32, 0.42, 0.32, 0.0, 0.0, 0.0], "shortest_distance_across_the_plane_ang": ["C–C 1.57", "C–C 1.65", "C–C 1.86", "C–C 2.35", "C–C 2.65", "C–C 2.35", "C–C 1.86", "C–C 1.65", "C–C 1.57"]}, "at_the_highest_point_r2SCAN": {"on_the_coarser_mesh_mJ_per_m2": 8866, "nearest_inequivalent_atoms": [{"element": "C", "height_ang": -5.19, "neighbours_ang": "3 C at 1.541, 1 C at 1.548", "bader_charge_e": 0.0, "moment_muB": -0.01}, {"element": "C", "height_ang": -3.65, "neighbours_ang": "3 C at 1.538, 1 C at 1.548", "bader_charge_e": 0.0, "moment_muB": -0.02}, {"element": "C", "height_ang": -3.14, "neighbours_ang": "3 C at 1.538, 1 C at 1.605", "bader_charge_e": -0.02, "moment_muB": -0.07}, {"element": "C", "height_ang": -1.54, "neighbours_ang": "3 C at 1.508, 1 C at 1.605", "bader_charge_e": 0.05, "moment_muB": -0.06}, {"element": "C", "height_ang": -1.14, "neighbours_ang": "3 C at 1.508", "bader_charge_e": -0.04, "moment_muB": -0.42}], "cell_ang": [[2.517, 0.0, 0.0], [1.259, 2.18, 0.0], [0.178, 0.102, 23.231]], "atoms_ang": ["C 3.939 2.274 0.432", "C 1.422 0.821 0.946", "C 1.422 0.821 2.488", "C 2.680 1.547 3.001", "C 2.680 1.547 4.543", "C 3.939 2.274 5.056", "C 3.939 2.274 6.604", "C 1.421 0.821 7.106", "C 1.417 0.818 8.711", "C 2.673 1.543 9.112", "C 0.348 0.201 11.386", "C 1.604 0.926 11.787", "C 1.599 0.923 13.392", "C 2.858 1.650 13.895", "C 2.858 1.650 15.442", "C 0.340 0.197 15.955", "C 0.341 0.197 17.497", "C 1.599 0.923 18.011", "C 1.599 0.923 19.552", "C 2.858 1.650 20.066", "C 2.858 1.650 21.608", "C 0.340 0.197 22.121"]}}, "perfect_crystal_r2SCAN": {"space_group": "Fd-3m (227)", "unstrained_cell_to_which_the_indices_refer": {"a_ang": 3.56, "b_ang": 3.56, "c_ang": 3.56, "alpha": 90.0, "beta": 90.0, "gamma": 90.0}, "bulk_modulus_at_fixed_shape_and_sites_GPa": 452, "unstrained_gap_eV": 4.36, "atoms": [{"element": "C", "neighbours_ang": "4 C at 1.541", "bader_charge_e": 0.0}]}, "run_times": ["r²SCAN relaxation of the perfect crystal, in the DFT code (2 atoms): 6 s on 8 vCPUs (AMD EPYC).", "a search of paths of slip on the learned potential PET-MAD (12 atoms): 23 s on 16 vCPUs (AMD EPYC).", "r²SCAN single points of the perfect crystal, in the DFT code (22 atoms): 24 s on 8 vCPUs (AMD EPYC).", "r²SCAN relaxations and single points along a slip, in the DFT code, 3 runs (22 atoms): 323 to 1,322 s each on 16 vCPUs (Intel Xeon).", "HSE06 single points on r²SCAN's structures, in the DFT code (22 atoms): 186 s on 16 vCPUs (Intel Xeon).", "PBEsol search for the perfect crystal's volume, in the DFT code (2 atoms): 3 s on 8 vCPUs (AMD EPYC).", "PBEsol single points on r²SCAN's structures, in the DFT code (22 atoms): 71 s on 16 vCPUs (Intel Xeon).", "LDA search for the perfect crystal's volume, in the DFT code (2 atoms): 3 s on 8 vCPUs (AMD EPYC).", "LDA single points on r²SCAN's structures, in the DFT code (22 atoms): 53 s on 16 vCPUs (AMD EPYC)."]}